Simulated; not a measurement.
{"formula": "La3AuSiSe7", "space_group": "P6_3", "property": "effective masses", "method": {"name": "r²SCAN+rVV10 without spin–orbit coupling or phonons, as the bare bands' conductivity masses, averaged over each edge's carriers at 300 K", "program": "The DFT code and BoltzTraP2 26.3.1", "known_error": "In our tests against HSE06 with spin–orbit coupling, r²SCAN's mean masses were 8% off for the electrons of 12 semiconductors and 13% off for the holes of nine, which were mostly too light."}, "notes": ["A carrier's mass is the harmonic mean over directions.", "The distance to the next band is the least at one k-point, among the states within 0.1 eV of the edge.", "Spin–orbit coupling on its heavy atoms can change the masses markedly.", "Coordinates of k are in the reciprocal axes of the conventional cell.", "The remaining notes are on the crystal's structure and ground state.", "The gap in r²SCAN+rVV10 is typically 20 to 30% too narrow, by our tests."], "structure": {"cell": {"a": 10.784, "c": 6.115}, "sites": [["La", "6c", 0.1262, 0.3567, 0], ["Au", "2a", 0, 0, 0.4749], ["Si", "2b", "1/3", "2/3", 0.5894], ["Se", "2b", "1/3", "2/3", 0.2213], ["Se", "6c", 0.0935, 0.2671, 0.4873], ["Se", "6c", 0.1098, 0.5851, 0.7333]], "relaxed_in": "r²SCAN+rVV10", "starting_structure": "a guess, made by putting other elements into another crystal's structure, and relaxing or resizing it with learned potentials"}, "values": {"electron_mass_mₑ": 0.91, "electron_masses_by_direction_mₑ": {"in the ab plane": 0.98, "along c": 0.78}, "electron_density_of_states_mass_mₑ": 1.3, "effective_density_of_conduction_states_at_300_K_per_cm3": 3.9e+19, "conduction_bottom_at": "K", "distance_to_the_next_conduction_band_eV": 0.4, "hole_mass_mₑ": 1.3, "hole_masses_by_direction_mₑ": {"in the ab plane": 0.93, "along c": 4.3}, "hole_density_of_states_mass_mₑ": 2.2, "effective_density_of_valence_states_at_300_K_per_cm3": 8.2e+19, "valence_top_at": "near k = (0, 0, 0.29)", "distance_to_the_next_valence_band_eV": 0.0}, "ground_state": {"method": "r²SCAN+rVV10", "program": "dft", "energy_above_hull_meV_per_atom": 0, "magnetic_order": "none"}, "run_times": {"this_property": ["r²SCAN+rVV10 single point with band energies, 6 runs (24 atoms, 36 k-points): from 34 s (bands at 16 k-points) to 12 min (bands at 320 k-points) on 16 vCPUs (Intel Xeon), summing to 26 min.", "r²SCAN+rVV10 single point with band energies (24 atoms, 36 k-points, bands at 1 k-point): 46 s on 4 vCPUs (Intel Xeon).", "BoltzTraP2, band interpolation and Boltzmann transport (24 atoms, 7 bands, 288 irreducible k-points): 8 s on 4 vCPUs (AMD EPYC).", "Together these used 7.0 vCPU-hours."]}}